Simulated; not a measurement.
{"material": "P6₃/mmc InGaO₃(0001) on Fm-3m CeO₂(111)", "family": "junctions of semiconductors and insulators", "design": {"substrate": "CeO2", "film": "InGaO3", "fit": 1}, "method": "One abrupt interface between two stoichiometric slabs in vacuum, at 0 K, with the film strained to the substrate. Each crystal was relaxed beforehand in r²SCAN+rVV10 in VASP. The learned potential PET-MAD ranked its faces and endings, and with D3 chose the arrangement, and but for a ferromagnet set the film's thinning and inner displacements and each slab's far face, which DFT holds as they are. r²SCAN+rVV10 in our DFT code (PAW, 480 eV, dipole correction) relaxed up to 6 Å on each side of the interface, and the same atoms of each slab alone, for up to three pairs of endings. The values are those of the pair with the highest work of separation less what its two cuts cost in the potential. Band edges are those of the unstrained bulk crystals in HSE06, plus any spin–orbit shift from r²SCAN in VASP, lined up by the atoms' potentials in each slab's middle, and followed to the interface along any field there.", "check_against_measurements": {"summary": "The valence offsets were compared with published measurements on 103 pairs, whatever face was measured, and the conduction offsets on 40, many of them derived from measured gaps. They were 0.91 and 0.93 eV off (root mean square). Half of the valence offsets were within 0.38 eV, but 19 missed by over 1 eV, and the worst by 3.9 eV. Sorted afterwards, those with a face that is said to be made neutral by a partly filled plane, or with a warning of a field, did no better than predicting no change, and those with a gap of over 6 eV were about 1.2 eV off. The work and the dipole are unchecked. About a fifth of the library was added after this comparison: most of its magnets, ordered alloys and semimetals, every crystal of over 24 atoms, and those with Pr, Nd or a noble gas.", "properties": {"valence offset": {"bar": "missed, with a mean error in a change of 0.92 eV, against a bar of 0.35 and 1.76 for predicting no change", "least_change_taken_as_resolved": "0.95 eV"}, "conduction offset": {"bar": "missed, with a mean error in a change of 0.70 eV, against a bar of 0.35 and 1.42 for predicting no change", "least_change_taken_as_resolved": "0.95 eV"}}}, "warnings": ["InGaO₃'s bare levels, and so the dipole, are those of its partly filled plane, and may be far from a real surface's.", "Nothing tests whether the two crystals would react, or whether this interface could be grown. Other faces, endings or oxygen contents can give very different values."], "caution": "Some of these results are doubtful; see the notes after them.", "substrate": {"formula": "CeO2", "space_group": "Fm-3m", "lattice_lengths_A": [5.422, 5.422, 5.422], "face": "(111)", "cells_in_the_ending": 1, "outer_planes_before_relaxing": "O, Ce at 0.8 Å, O at 1.6 Å", "hse06_gap_eV": 3.48, "spin_orbit_coupling_included": true, "bare_ionisation_energy_eV": 7.22, "bare_electron_affinity_eV": 3.74}, "film": {"formula": "InGaO3", "space_group": "P6_3/mmc", "lattice_lengths_A": [3.322, 3.322, 12.027], "face": "(0001)", "cells_in_the_ending": 2, "outer_planes_before_relaxing": "GaO, O₂ at 2.0 Å", "hse06_gap_eV": 3.3, "spin_orbit_coupling_included": true, "bare_ionisation_energy_eV": 7.98, "bare_electron_affinity_eV": 4.68}, "fit": "4 cells of InGaO₃(0001) on 3 of CeO₂(111), with [2-1-10] along [1-21], in 38.2 Å² and 114 atoms; the film is strained by +0.0% and +0.0% in the plane and +0.1% along its normal", "values": {"valence_offset_eV": -0.41, "conduction_offset_eV": -0.59, "work_of_separation_J_per_m2": 1.27, "shortest_distance_across_A": 1.87, "interface_dipole_eV": 0.36, "alignment": "staggered (type II), with the lower conduction edge in InGaO₃ and the higher valence edge in CeO₂"}, "standard_errors": {}, "definitions": {"valence_offset_eV": "The film's valence edge less the substrate's.", "conduction_offset_eV": "The film's conduction edge less the substrate's.", "work_of_separation_J_per_m2": "The energy to part the interface into two relaxed slabs, with the film still strained.", "shortest_distance_across_A": "The shortest distance between an atom of the substrate and one of the film.", "interface_dipole_eV": "How far joining raises the film's levels against the substrate's, from where a common vacuum level puts them."}, "search": ["the learned potential PET-MAD, with D3's dispersion, relaxed 32 placings, and has a work of separation of 1.34 J/m² for this one", "CeO₂ ends, before relaxing and in one cell of its face, in O, Ce at 0.8 Å, O at 1.6 Å", "InGaO₃(0001) is made neutral by a partly filled outer plane, and ends, before relaxing and in 2 cells of its face, in GaO, O₂ at 2.0 Å"], "other_endings": [], "bonding": "shortest distance across 1.87 Å (Ga–O, the film's atom first); contacts within 1.17 times their covalent radii and 0.7 Å of both atoms' shortest: Ga–O 5.2 per nm² at 1.87–2.00 Å, O–Ce 5.2 per nm² at 2.30–2.33 Å", "structure": {"cell_A": [[0.0, 6.641, 0.0], [-5.751, -3.32, 0.0], [0.0, 0.0, 51.2]], "symbols": "O Ce O O Ce O O Ce O O Ce O O Ce O O Ce O O Ce O O Ce O O Ce O O Ce O O Ce O O Ce O O Ce O O Ce O O Ce O O Ce O O Ce O O Ce O Ga O O O In In O O Ga O Ga O O O In In O O Ga O Ga O O O In In O O O Ga Ga O O O In In O O Ga O Ga O O O In In O O Ga O Ga O O O In In O O O Ga", "substrate_atoms": 54, "positions_from_the_learned_potential_A": [[-3.83, 0.0, 6.89], [-1.92, 1.11, 7.65], [-3.83, 2.21, 8.45], [-1.92, 1.11, 9.97], [-3.84, 2.22, 10.76], [-3.83, -0.0, 11.54], [-3.83, 2.21, 13.1], [-3.83, 0.0, 13.88], [-1.92, 1.11, 14.67], [-3.83, 0.0, 16.23], [-1.92, 1.11, 17.01], [-3.83, 2.21, 17.8], [-1.93, 1.1, 19.36], [-3.83, 2.23, 20.12], [-3.84, -0.06, 20.95], [-3.83, 2.23, 22.38], [-3.86, -0.05, 23.23], [-2.27, 1.12, 24.19], [-5.75, 3.32, 6.89], [-3.83, 4.43, 7.65], [-5.75, -1.11, 8.45], [-3.83, -2.21, 9.97], [-0.0, 2.22, 10.76], [-5.75, 3.32, 11.54], [0.0, 2.21, 13.1], [-0.0, 0.0, 13.88], [-3.83, 4.43, 14.67], [-0.0, 0.0, 16.23], [-3.83, -2.21, 17.01], [0.0, 2.21, 17.8], [-3.83, -2.21, 19.33], [-0.02, 2.2, 20.14], [-5.74, -3.3, 20.89], [-0.12, 2.2, 22.54], [-5.66, 3.28, 23.3], [-3.83, -2.2, 23.96], [-1.91, 3.32, 6.89], [-5.75, 1.11, 7.65], [-1.92, 5.54, 8.45], [-5.75, 1.11, 9.97], [-1.92, -1.1, 10.76], [-1.92, 3.32, 11.54], [-1.92, 5.53, 13.1], [-1.92, 3.32, 13.88], [-5.75, 1.11, 14.67], [-1.92, 3.32, 16.23], [0.0, 4.43, 17.01], [-1.92, 5.53, 17.8], [-5.74, 1.1, 19.35], [-1.9, 5.53, 20.14], [-1.92, 3.35, 20.89], [-1.81, 5.52, 22.52], [-1.98, 3.34, 23.29], [-5.42, 1.16, 24.2], [-3.15, -0.0, 43.6], [-3.23, -1.66, 44.31], [-5.52, -1.66, 41.74], [-2.75, -0.0, 41.83], [-0.73, 3.32, 40.79], [-3.69, -1.67, 40.63], [-4.6, 3.32, 39.62], [-1.75, 4.97, 39.7], [-4.61, 3.32, 37.7], [-0.78, 3.31, 37.7], [-1.74, 4.98, 37.7], [-3.65, -1.67, 37.7], [-4.61, 3.31, 35.74], [-1.74, 4.97, 35.74], [-0.78, 3.32, 34.69], [-3.65, -1.66, 34.69], [-5.57, -1.66, 33.64], [-2.7, -0.0, 33.64], [-5.57, -1.66, 31.68], [-0.78, 3.32, 31.68], [-2.7, -0.0, 31.68], [-3.66, -1.66, 31.68], [-5.54, -1.61, 29.71], [-2.77, -0.03, 29.65], [-0.78, 3.32, 28.76], [-3.6, -1.71, 28.6], [-4.61, 3.38, 27.71], [-1.63, 4.99, 27.6], [-1.38, 3.17, 25.45], [-0.36, 4.64, 26.09], [-3.15, 3.32, 43.6], [-3.23, 1.66, 44.31], [-5.52, 1.66, 41.74], [-2.75, 3.32, 41.83], [-0.73, -0.0, 40.79], [-3.69, 1.66, 40.63], [-4.6, -0.0, 39.62], [-1.75, 1.65, 39.7], [-4.61, -0.0, 37.7], [-0.78, -0.01, 37.7], [-1.74, 1.66, 37.7], [-3.65, 1.65, 37.7], [-4.61, -0.01, 35.74], [-1.74, 1.65, 35.74], [-0.78, -0.0, 34.69], [-3.65, 1.66, 34.69], [-5.57, 1.66, 33.64], [-2.7, 3.32, 33.64], [-5.57, 1.66, 31.68], [-0.78, -0.0, 31.68], [-2.7, 3.32, 31.68], [-3.66, 1.66, 31.68], [-5.57, 1.64, 29.77], [-2.67, 3.29, 29.73], [-0.74, -0.02, 28.76], [-3.71, 1.68, 28.62], [-4.91, 0.39, 27.31], [-1.76, 1.55, 27.64], [-0.46, -0.17, 25.51], [-1.45, 1.36, 25.85]], "relaxed_positions_A": [[-3.83, 0.0, 6.89], [-1.92, 1.11, 7.65], [-3.83, 2.21, 8.45], [-1.92, 1.11, 9.97], [-3.84, 2.22, 10.76], [-3.83, -0.0, 11.54], [-3.83, 2.21, 13.1], [-3.83, 0.0, 13.88], [-1.92, 1.11, 14.67], [-3.83, 0.0, 16.23], [-1.92, 1.11, 17.01], [-3.83, 2.21, 17.8], [-1.93, 1.1, 19.37], [-3.83, 2.23, 20.13], [-3.84, -0.05, 20.96], [-3.83, 2.22, 22.41], [-3.86, -0.04, 23.23], [-2.22, 1.12, 24.19], [-5.75, 3.32, 6.89], [-3.83, 4.43, 7.65], [-5.75, -1.11, 8.45], [-3.83, -2.21, 9.97], [-0.0, 2.22, 10.76], [-5.75, 3.32, 11.54], [0.0, 2.21, 13.1], [0.0, 0.0, 13.88], [-3.83, 4.43, 14.67], [0.0, 0.0, 16.23], [-3.83, -2.21, 17.01], [0.0, 2.21, 17.8], [-3.83, -2.21, 19.35], [-0.02, 2.21, 20.15], [-5.74, -3.3, 20.91], [-0.11, 2.21, 22.55], [-5.67, 3.3, 23.31], [-3.83, -2.19, 23.96], [-1.91, 3.32, 6.89], [-5.75, 1.11, 7.65], [-1.92, 5.54, 8.45], [-5.75, 1.11, 9.97], [-1.92, -1.1, 10.76], [-1.92, 3.32, 11.54], [-1.92, 5.53, 13.1], [-1.92, 3.32, 13.88], [-5.75, 1.11, 14.67], [-1.92, 3.32, 16.23], [0.0, 4.43, 17.01], [-1.92, 5.53, 17.8], [-5.74, 1.1, 19.36], [-1.9, 5.53, 20.15], [-1.92, 3.35, 20.91], [-1.81, 5.53, 22.53], [-1.98, 3.35, 23.3], [-5.44, 1.15, 24.21], [-3.15, -0.01, 43.63], [-3.23, -1.67, 44.33], [-5.53, -1.67, 41.77], [-2.75, -0.01, 41.85], [-0.73, 3.31, 40.81], [-3.69, -1.67, 40.65], [-4.6, 3.31, 39.65], [-1.75, 4.97, 39.72], [-4.61, 3.31, 37.73], [-0.78, 3.31, 37.73], [-1.74, 4.97, 37.73], [-3.65, -1.67, 37.73], [-4.61, 3.31, 35.77], [-1.74, 4.97, 35.77], [-0.78, 3.31, 34.72], [-3.66, -1.67, 34.72], [-5.57, -1.67, 33.66], [-2.7, -0.01, 33.66], [-5.57, -1.67, 31.71], [-0.78, 3.31, 31.71], [-2.7, -0.01, 31.71], [-3.66, -1.67, 31.71], [-5.54, -1.62, 29.75], [-2.77, -0.03, 29.69], [-0.78, 3.31, 28.78], [-3.6, -1.7, 28.62], [-4.6, 3.37, 27.74], [-1.63, 4.98, 27.63], [-1.39, 3.16, 25.51], [-0.35, 4.63, 26.1], [-3.15, 3.31, 43.63], [-3.23, 1.65, 44.33], [-5.53, 1.65, 41.77], [-2.75, 3.31, 41.85], [-0.73, -0.01, 40.81], [-3.69, 1.65, 40.65], [-4.6, -0.01, 39.65], [-1.75, 1.65, 39.72], [-4.61, -0.01, 37.73], [-0.78, -0.01, 37.73], [-1.74, 1.65, 37.73], [-3.65, 1.65, 37.73], [-4.61, -0.01, 35.77], [-1.74, 1.65, 35.77], [-0.78, -0.01, 34.72], [-3.66, 1.65, 34.72], [-5.57, 1.65, 33.66], [-2.7, 3.31, 33.66], [-5.57, 1.65, 31.71], [-0.78, -0.01, 31.71], [-2.7, 3.31, 31.71], [-3.66, 1.65, 31.71], [-5.57, 1.63, 29.81], [-2.67, 3.29, 29.76], [-0.73, -0.02, 28.77], [-3.71, 1.68, 28.66], [-4.9, 0.38, 27.34], [-1.76, 1.54, 27.67], [-0.46, -0.18, 25.57], [-1.44, 1.36, 25.88]], "largest_force_eV_per_A": 0.035}, "notes_on_the_results": {"warnings": ["The interface has rearranged, moving an atom of Ga in InGaO₃ by 1.5 Å. The work includes that, and another search could end elsewhere."]}, "run_times": ["structure search with the learned potential PET-MAD and D3 (114 atoms): 266 s on 16 vCPUs (AMD EPYC).", "r²SCAN+rVV10 potentials and edges of a bulk crystal in our DFT code (3 atoms): 14 s on 16 vCPUs (AMD EPYC).", "HSE06 band edges of a bulk crystal in our DFT code (3 atoms): 74 s on 16 vCPUs (AMD EPYC).", "r²SCAN+rVV10 potentials and edges of a bulk crystal in our DFT code (10 atoms): 6 s on 16 vCPUs (AMD EPYC).", "HSE06 band edges of a bulk crystal in our DFT code (10 atoms): 8 s on 16 vCPUs (AMD EPYC).", "r²SCAN+rVV10 relaxation of a slab in our DFT code, 3 runs (54 to 114 atoms): 330 to 5,022 s each on 16 vCPUs (AMD EPYC, Intel Xeon).", "r²SCAN+rVV10 single point of a slab in our DFT code, 2 runs (54 to 114 atoms): 126 to 1,868 s each on 16 vCPUs (AMD EPYC, Intel Xeon).", "r²SCAN+rVV10 relaxation of a slab in our DFT code (60 atoms): 50 s on 16 vCPUs (AMD EPYC).", "r²SCAN+rVV10 single point of a slab in our DFT code (60 atoms): 45 s on 16 vCPUs (AMD EPYC)."]}